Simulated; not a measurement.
{"material": "I4/mmm HfH₂(101) on I4/mcm SrS₂(112)", "family": "metals on semiconductors and insulators", "design": {"substrate": "SrS2", "film": "HfH2", "fit": 1}, "method": "One abrupt interface between two stoichiometric slabs in vacuum, at 0 K, with the film strained to the substrate. Indices are on the axes of each space group's standard setting. Each crystal was relaxed beforehand in r²SCAN+rVV10 in VASP. The learned potential PET-MAD ranked its faces and endings, and with D3 chose the arrangement, and but for magnetic metals and some other magnets set the film's thinning and inner displacements and each slab's far face, which DFT holds as they are. r²SCAN+rVV10 in our DFT code (PAW, 480 eV, dipole correction) relaxed up to 6 Å on each side of the interface, and the same atoms of each slab alone, for up to three pairs of endings. The values are those of the pair with the highest work of separation less the cost of its two cuts, which is the potential's less what the bare slabs gain in DFT. Band edges are those of the unstrained bulk crystals in HSE06, plus any spin–orbit shift from r²SCAN in VASP, lined up by the atoms' potentials in each slab's middle, and followed to the interface along any field there.", "check_against_measurements": {"summary": "The barriers were compared with published measurements on 249 pairs, whatever face was measured and with a pair's two barriers related by its measured gap, and were 0.45 eV off for electrons and 0.53 for holes (root mean square), with the largest misses on wide gaps. Their differences between two substrates under one metal beat predicting none, though for electrons only narrowly without the gaps of over 5 eV, but those between two metals on one substrate didn't: they were 0.44 eV off against 0.38, though 70% of those measured at 0.2 eV or more had the right sign. The works were compared with those of 62 pairs, mostly from liquid drops on ceramics or glass and then raised by 28% (the median by which the solid metals' calculated surface energies exceed their liquids' measured surface tensions), and were 0.76 J/m² too high on average, most of all on nitrides, SiC and diamond, and their differences were worse than predicting none (1.04 against 0.54 J/m²). The dipole is unchecked. Where two metals' barriers were calculated to differ by 0.65 eV or more, the measured difference was typically a third of that, so a ranking of metals is the calculation's, and may not hold in real contacts. The 25 electron barriers that were calculated at 0.6 eV or less, with 1.5 eV or more for holes, were 0.5 eV too low on average. About a fifth of the library was added after this comparison: most of its magnets, ordered alloys and semimetals, every crystal of over 24 atoms, and those with Pr, Nd or a noble gas. Eleven electron barriers with those metals, seven of them Cr's, were then 0.77 eV off, or 0.43 without Cr on BN, which was 2.2 eV too low. Three more were stopped unfinished.", "properties": {"electron barrier": {"bar": "missed, with an error in a change of substrate of 0.63 eV, against a bar of 0.40 and 1.31 for predicting no change", "least_change_taken_as_resolved": "0.65 eV"}, "hole barrier": {"bar": "missed, with an error in a change of substrate of 0.80 eV, against a bar of 0.40 and 1.71 for predicting no change", "least_change_taken_as_resolved": "0.8 eV"}}, "failed": {"a barrier's change between two metals on one substrate": "an error of 0.44 eV, against a bar of 0.40 and 0.38 for predicting no change", "work of separation": "an error in a change of 1.04 J/m², against a bar of 0.45 and 0.54 for predicting no change"}}, "known_limit": "Against measurements of liquid metals on crystals with a gap, this method's works of separation did worse than predicting no change. They are those of ideal, clean faces, and can be many times the measured ones, above all on diamond, SiC and nitrides. Our DFT code often warns that a k-mesh, which is shifted off Γ, lacks the crystal's symmetry. For 107 bulk crystals with that warning, the HSE06 gaps were within 0.1 eV of VASP's. Its effect on the slabs is untested.", "warnings": ["Nothing tests how far the two crystals would react in time, or whether this interface could be grown. Other faces, endings or oxygen contents can give very different values."], "caution": "Some of these results are doubtful; see the notes after them.", "substrate": {"formula": "SrS2", "space_group": "I4/mcm", "lattice_lengths_A": [6.103, 6.103, 7.635], "face": "(112)", "cells_in_the_ending": 1, "outer_planes_before_relaxing": "S, Sr₂S₂ at 0.7 Å, S at 1.4 Å, S at 2.9 Å", "on_the_relaxed_bare_face": "each element's outermost atom lies at a depth of 0.0 Å for S and 0.8 Å for Sr", "hse06_gap_eV": 2.38, "r2scan_rvv10_gap_without_spin_orbit_coupling_eV": 1.68, "spin_orbit_coupling_included": true, "bare_ionisation_energy_eV": 4.36, "bare_electron_affinity_eV": 1.98}, "film": {"formula": "HfH2", "space_group": "I4/mmm", "lattice_lengths_A": [3.45, 3.45, 4.309], "face": "(101)", "cells_in_the_ending": 1, "outer_planes_before_relaxing": "H, Hf at 0.7 Å, H at 1.3 Å, H at 2.7 Å", "on_the_relaxed_bare_face": "each element's outermost atom lies at a depth of 0.0 Å for H and 0.9 Å for Hf", "note": "The lattice lengths are the unstrained crystal's, and the bare levels the strained film's.", "bare_work_function_eV": 3.88}, "fit": "11 cells of HfH₂(101) on 2 of SrS₂(112), with [1-5-1] along [1-10], in 99.5 Å² and 216 atoms; the film is strained by −0.4% and −4.7% in the plane and +2.9% along its normal", "values": {"electron_barrier_eV": 1.0, "hole_barrier_eV": 1.38, "work_of_separation_J_per_m2": 1.37, "shortest_distance_across_A": 2.33, "interface_dipole_eV": 0.9}, "standard_errors": {}, "definitions": {"electron_barrier_eV": "The substrate's conduction edge less the Fermi level.", "hole_barrier_eV": "The Fermi level less the substrate's valence edge.", "work_of_separation_J_per_m2": "The energy to part the interface into two relaxed slabs, with the film still strained.", "shortest_distance_across_A": "The shortest distance between an atom of the substrate and one of the film.", "interface_dipole_eV": "How far joining raises the film's levels against the substrate's, from where a common vacuum level puts them."}, "search": ["the learned potential PET-MAD, with D3's dispersion, relaxed 32 placings, and has a work of separation of 1.46 J/m² for this one", "SrS₂ ends, before relaxing and in one cell of its face, in S, Sr₂S₂ at 0.7 Å, S at 1.4 Å, S at 2.9 Å", "HfH₂ ends, before relaxing and in one cell of its face, in H, Hf at 0.7 Å, H at 1.3 Å, H at 2.7 Å"], "other_endings": [], "bonding": "shortest distance across 2.33 Å (H–S, the film's atom first); contacts within 1.17 times their covalent radii and 0.7 Å of both atoms' shortest: H–Sr 2.0 per nm² at 2.50–2.56 Å, Hf–S 11.1 per nm² at 2.52–2.78 Å", "structure": {"cell_A": [[0.0, 8.631, 0.0], [-11.523, 0.0, 0.0], [0.0, 0.0, 44.8]], "symbols": "S Sr Sr S S S S Sr Sr S S S S Sr Sr S S S S Sr Sr S S S S Sr Sr S S S S Sr Sr S S S S Sr Sr S S S S Sr Sr S S S S Sr Sr S S S S Sr Sr S S S S Sr Sr S S S S Sr Sr S S S S Sr Sr S S S S Sr Sr S S S H Hf H H Hf H H Hf H H Hf H H Hf H H Hf H H Hf H H Hf H H Hf H H Hf H H Hf H H Hf H H Hf H H Hf H H Hf H H Hf H H Hf H H Hf H H Hf H H Hf H H Hf H H Hf H H Hf H H Hf H H Hf H H Hf H H Hf H H Hf H H Hf H H Hf H H Hf H H Hf H H Hf H H Hf H H Hf H H Hf H H Hf H H Hf H H Hf H H Hf H H Hf H H Hf H H Hf H H Hf H", "substrate_atoms": 84, "positions_from_the_learned_potential_A": [[-1.12, 6.47, 7.27], [-4.98, 8.6, 8.09], [-4.98, 4.35, 8.09], [-2.06, 1.1, 7.99], [-2.06, 3.22, 7.99], [-2.72, 6.48, 8.64], [-4.5, 2.16, 10.17], [-2.38, 4.31, 10.85], [-2.38, 0.01, 10.85], [-5.25, 5.42, 10.87], [-5.24, 7.53, 10.87], [-0.31, 2.16, 11.58], [-1.95, 6.47, 13.03], [-5.62, -0.0, 13.72], [-5.62, 4.32, 13.72], [-2.74, 1.11, 13.72], [-2.74, 3.21, 13.72], [-3.53, 6.47, 14.42], [-5.19, 2.16, 15.89], [-3.09, 4.32, 16.58], [-3.09, 0.0, 16.58], [-0.21, 5.42, 16.58], [-0.21, 7.52, 16.58], [-1.0, 2.16, 17.28], [-2.66, 6.47, 18.75], [-0.56, -0.0, 19.44], [-0.56, 4.32, 19.44], [-3.44, 1.11, 19.44], [-3.44, 3.21, 19.44], [-4.23, 6.47, 20.14], [-0.12, 2.16, 21.6], [-3.83, 4.31, 22.23], [-3.75, 0.0, 22.3], [-1.01, 5.46, 22.3], [-0.92, 7.56, 22.28], [-1.77, 2.21, 22.93], [-2.78, 6.76, 25.57], [-0.97, 0.22, 24.97], [-1.21, 4.38, 25.04], [-3.85, 1.43, 25.43], [-4.26, 3.5, 25.29], [-5.9, 6.13, 26.4], [-6.88, 6.47, 7.27], [-10.74, 8.6, 8.09], [-10.74, 4.35, 8.09], [-7.82, 1.1, 7.99], [-7.82, 3.22, 7.99], [-8.48, 6.48, 8.64], [-10.26, 2.16, 10.17], [-8.14, 4.31, 10.85], [-8.14, 0.01, 10.85], [-11.01, 5.42, 10.87], [-11.01, 7.53, 10.87], [-6.07, 2.16, 11.58], [-7.71, 6.47, 13.03], [-11.38, -0.0, 13.72], [-11.38, 4.32, 13.72], [-8.5, 1.11, 13.72], [-8.5, 3.21, 13.72], [-9.29, 6.47, 14.42], [-10.95, 2.16, 15.89], [-8.85, 4.32, 16.58], [-8.85, 0.0, 16.58], [-5.97, 5.42, 16.58], [-5.97, 7.52, 16.58], [-6.76, 2.16, 17.28], [-8.42, 6.47, 18.75], [-6.32, -0.0, 19.44], [-6.32, 4.32, 19.44], [-9.2, 1.11, 19.44], [-9.2, 3.21, 19.44], [-9.99, 6.47, 20.14], [-5.89, 2.09, 21.7], [-9.61, 4.34, 22.28], [-9.51, 8.59, 22.17], [-6.64, 5.37, 22.31], [-6.6, 7.48, 22.41], [-7.54, 2.05, 23.04], [-9.15, 6.62, 24.41], [-7.05, 8.6, 25.23], [-7.26, 4.18, 24.97], [-10.03, 0.66, 26.46], [-9.99, 3.25, 25.05], [-10.86, 6.49, 25.63], [-4.18, 2.59, 37.53], [-5.97, 2.07, 36.69], [-2.54, 3.13, 35.94], [-6.17, 2.09, 34.65], [-2.74, 3.14, 33.85], [-4.54, 2.62, 33.12], [-2.89, 3.16, 31.82], [-4.66, 2.65, 31.04], [-6.48, 2.13, 30.4], [-4.71, 2.69, 28.93], [-4.5, 4.44, 27.88], [-2.96, 3.16, 27.5], [-6.28, 0.23, 37.53], [-8.06, 8.35, 36.69], [-4.64, 0.78, 35.94], [-8.26, 8.36, 34.65], [-4.83, 0.78, 33.85], [-6.64, 0.27, 33.12], [-4.95, 0.8, 31.82], [-6.78, 0.28, 31.17], [-8.58, 8.42, 30.48], [-6.88, 0.34, 29.16], [-6.59, 2.19, 28.43], [-5.37, 0.81, 27.6], [-1.04, 1.8, 37.53], [-2.82, 1.29, 36.69], [-10.92, 2.35, 35.94], [-3.02, 1.3, 34.65], [-11.12, 2.35, 33.85], [-1.4, 1.84, 33.12], [-11.3, 2.38, 31.83], [-1.57, 1.83, 31.11], [-3.34, 1.32, 30.28], [-1.7, 1.81, 29.05], [-1.33, 3.67, 28.45], [-0.22, 2.4, 27.47], [-3.13, 8.08, 37.53], [-4.92, 7.57, 36.69], [-1.5, 8.63, 35.94], [-5.12, 7.58, 34.65], [-1.69, 8.63, 33.85], [-3.5, 8.11, 33.12], [-1.84, 8.62, 31.82], [-3.62, 8.12, 31.06], [-5.44, 7.61, 30.42], [-3.69, 8.12, 28.96], [-3.45, 1.3, 28.15], [-1.92, 0.12, 27.4], [-5.23, 5.73, 37.53], [-7.01, 5.21, 36.69], [-3.59, 6.27, 35.94], [-7.21, 5.22, 34.65], [-3.79, 6.28, 33.85], [-5.59, 5.76, 33.12], [-3.95, 6.29, 31.82], [-5.74, 5.74, 31.09], [-7.55, 5.26, 30.33], [-5.82, 5.71, 29.07], [-5.58, 7.63, 28.43], [-4.14, 6.33, 28.13], [-9.42, 1.02, 37.53], [-11.2, 0.51, 36.69], [-7.78, 1.57, 35.94], [-11.41, 0.52, 34.65], [-7.98, 1.57, 33.85], [-9.78, 1.05, 33.12], [-8.14, 1.59, 31.84], [-9.95, 1.11, 31.11], [-0.21, 0.54, 30.39], [-10.05, 1.28, 29.08], [-9.72, 2.94, 27.54], [-8.12, 1.61, 27.52], [-11.52, 7.3, 37.53], [-1.78, 6.78, 36.69], [-9.88, 7.84, 35.94], [-1.98, 6.79, 34.65], [-10.07, 7.85, 33.85], [-0.35, 7.33, 33.12], [-10.24, 7.85, 31.82], [-0.52, 7.3, 31.07], [-2.31, 6.81, 30.25], [-0.63, 7.28, 28.99], [-0.28, 0.57, 28.39], [-10.47, 7.81, 28.24], [-2.09, 4.94, 37.53], [-3.87, 4.43, 36.69], [-0.45, 5.49, 35.94], [-4.07, 4.44, 34.65], [-0.64, 5.49, 33.85], [-2.45, 4.98, 33.12], [-0.82, 5.47, 31.81], [-2.64, 5.0, 31.04], [-4.4, 4.49, 30.21], [-2.75, 5.0, 28.89], [-2.33, 6.83, 28.01], [-1.0, 5.34, 27.44], [-8.37, 6.51, 37.53], [-10.16, 6.0, 36.69], [-6.73, 7.06, 35.94], [-10.36, 6.01, 34.65], [-6.93, 7.06, 33.85], [-8.73, 6.54, 33.12], [-7.08, 7.05, 31.83], [-8.9, 6.55, 31.1], [-10.67, 6.04, 30.29], [-8.99, 6.58, 29.05], [-8.72, 8.52, 28.48], [-7.45, 7.32, 27.76], [-10.47, 4.16, 37.53], [-0.73, 3.64, 36.69], [-8.83, 4.7, 35.94], [-0.93, 3.66, 34.65], [-9.02, 4.71, 33.85], [-10.83, 4.19, 33.12], [-9.19, 4.71, 31.82], [-10.96, 4.19, 31.06], [-1.26, 3.69, 30.39], [-10.94, 4.08, 28.88], [-10.74, 5.95, 28.17], [-9.25, 4.91, 27.28], [-7.32, 3.37, 37.53], [-9.11, 2.86, 36.69], [-5.69, 3.92, 35.94], [-9.31, 2.87, 34.65], [-5.88, 3.92, 33.85], [-7.69, 3.41, 33.12], [-6.03, 3.9, 31.81], [-7.87, 3.42, 31.05], [-9.64, 2.91, 30.32], [-8.09, 3.45, 28.91], [-7.62, 5.33, 28.29], [-6.43, 3.84, 27.43]], "relaxed_positions_A": [[-1.12, 6.47, 7.27], [-4.98, 8.6, 8.09], [-4.98, 4.35, 8.09], [-2.06, 1.1, 7.99], [-2.06, 3.22, 7.99], [-2.72, 6.48, 8.64], [-4.5, 2.16, 10.17], [-2.38, 4.31, 10.85], [-2.38, 0.01, 10.85], [-5.25, 5.42, 10.87], [-5.24, 7.53, 10.87], [-0.31, 2.16, 11.58], [-1.95, 6.47, 13.03], [-5.62, 0.0, 13.72], [-5.62, 4.32, 13.72], [-2.74, 1.11, 13.72], [-2.74, 3.21, 13.72], [-3.53, 6.47, 14.42], [-5.19, 2.16, 15.89], [-3.09, 4.32, 16.58], [-3.09, 0.0, 16.58], [-0.21, 5.42, 16.58], [-0.21, 7.52, 16.58], [-1.0, 2.16, 17.28], [-2.66, 6.47, 18.75], [-0.56, 0.0, 19.44], [-0.56, 4.32, 19.44], [-3.44, 1.11, 19.44], [-3.44, 3.21, 19.44], [-4.23, 6.47, 20.14], [-0.17, 2.16, 21.57], [-3.84, 4.32, 22.3], [-3.76, -0.06, 22.49], [-1.01, 5.46, 22.25], [-0.92, 7.56, 22.22], [-1.79, 2.21, 22.93], [-2.87, 6.83, 25.35], [-0.94, 0.25, 24.99], [-1.23, 4.41, 25.09], [-3.91, 1.42, 25.44], [-4.28, 3.53, 25.27], [-5.96, 6.1, 26.39], [-6.88, 6.47, 7.27], [-10.74, 8.6, 8.09], [-10.74, 4.35, 8.09], [-7.82, 1.1, 7.99], [-7.82, 3.22, 7.99], [-8.48, 6.48, 8.64], [-10.26, 2.16, 10.17], [-8.14, 4.31, 10.85], [-8.14, 0.01, 10.85], [-11.01, 5.42, 10.87], [-11.01, 7.53, 10.87], [-6.07, 2.16, 11.58], [-7.71, 6.47, 13.03], [-11.38, 0.0, 13.72], [-11.38, 4.32, 13.72], [-8.5, 1.11, 13.72], [-8.5, 3.21, 13.72], [-9.29, 6.47, 14.42], [-10.95, 2.16, 15.89], [-8.85, 4.32, 16.58], [-8.85, 0.0, 16.58], [-5.97, 5.42, 16.58], [-5.97, 7.52, 16.58], [-6.76, 2.16, 17.28], [-8.42, 6.47, 18.75], [-6.32, 0.0, 19.44], [-6.32, 4.32, 19.44], [-9.2, 1.11, 19.44], [-9.2, 3.21, 19.44], [-9.99, 6.47, 20.14], [-5.88, 2.07, 21.66], [-9.65, 4.33, 22.31], [-9.54, 8.59, 22.22], [-6.66, 5.37, 22.25], [-6.62, 7.48, 22.34], [-7.56, 2.06, 22.98], [-9.14, 6.54, 24.33], [-7.12, 8.56, 25.25], [-7.29, 4.16, 24.95], [-9.95, 0.64, 26.44], [-10.03, 3.21, 24.97], [-10.87, 6.53, 25.6], [-4.16, 2.59, 37.59], [-5.95, 2.08, 36.74], [-2.53, 3.14, 36.0], [-6.15, 2.09, 34.71], [-2.72, 3.14, 33.91], [-4.53, 2.63, 33.18], [-2.86, 3.17, 31.86], [-4.63, 2.68, 31.07], [-6.46, 2.15, 30.45], [-4.69, 2.7, 28.96], [-4.48, 4.44, 27.9], [-2.96, 3.18, 27.53], [-6.26, 0.24, 37.59], [-8.04, 8.36, 36.74], [-4.62, 0.79, 36.0], [-8.25, 8.37, 34.71], [-4.82, 0.79, 33.91], [-6.62, 0.27, 33.18], [-4.93, 0.82, 31.85], [-6.77, 0.29, 31.19], [-8.57, 8.42, 30.52], [-6.86, 0.31, 29.19], [-6.56, 2.18, 28.5], [-5.37, 0.82, 27.62], [-1.02, 1.81, 37.59], [-2.81, 1.3, 36.74], [-10.91, 2.36, 36.0], [-3.01, 1.31, 34.71], [-11.1, 2.36, 33.91], [-1.38, 1.84, 33.18], [-11.29, 2.39, 31.87], [-1.56, 1.85, 31.12], [-3.33, 1.34, 30.29], [-1.67, 1.83, 29.06], [-1.3, 3.7, 28.48], [-0.22, 2.42, 27.44], [-3.12, 8.09, 37.59], [-4.9, 7.57, 36.74], [-1.48, 8.63, 36.0], [-5.1, 7.59, 34.71], [-1.67, 8.64, 33.91], [-3.48, 8.12, 33.18], [-1.82, 8.64, 31.85], [-3.6, 8.13, 31.06], [-5.42, 7.63, 30.42], [-3.65, 8.12, 28.93], [-3.45, 1.32, 28.14], [-1.92, 0.15, 27.35], [-5.21, 5.73, 37.59], [-7.0, 5.22, 36.74], [-3.57, 6.28, 36.0], [-7.2, 5.23, 34.71], [-3.77, 6.28, 33.91], [-5.57, 5.77, 33.18], [-3.94, 6.3, 31.84], [-5.73, 5.75, 31.09], [-7.54, 5.26, 30.33], [-5.78, 5.71, 29.06], [-5.54, 7.63, 28.41], [-4.12, 6.35, 27.89], [-9.4, 1.03, 37.59], [-11.19, 0.51, 36.74], [-7.76, 1.57, 36.0], [-11.39, 0.52, 34.71], [-7.96, 1.58, 33.91], [-9.76, 1.06, 33.18], [-8.13, 1.59, 31.88], [-9.95, 1.1, 31.14], [-0.21, 0.57, 30.37], [-10.04, 1.32, 29.06], [-9.74, 2.91, 27.53], [-8.12, 1.62, 27.58], [-11.5, 7.3, 37.59], [-1.76, 6.79, 36.74], [-9.86, 7.85, 36.0], [-1.96, 6.8, 34.71], [-10.05, 7.85, 33.91], [-0.34, 7.34, 33.18], [-10.24, 7.85, 31.85], [-0.52, 7.32, 31.08], [-2.32, 6.83, 30.27], [-0.64, 7.29, 29.0], [-0.26, 0.57, 28.36], [-10.46, 7.82, 28.2], [-2.07, 4.95, 37.59], [-3.85, 4.44, 36.74], [-0.43, 5.5, 36.0], [-4.05, 4.45, 34.71], [-0.63, 5.5, 33.91], [-2.43, 4.98, 33.18], [-0.8, 5.5, 31.85], [-2.63, 5.03, 31.07], [-4.38, 4.5, 30.26], [-2.72, 5.04, 28.93], [-2.31, 6.84, 27.89], [-1.01, 5.33, 27.4], [-8.36, 6.52, 37.59], [-10.14, 6.0, 36.74], [-6.72, 7.06, 36.0], [-10.34, 6.02, 34.71], [-6.91, 7.07, 33.91], [-8.72, 6.55, 33.18], [-7.07, 7.05, 31.87], [-8.9, 6.54, 31.12], [-10.67, 6.05, 30.31], [-9.0, 6.55, 29.08], [-8.72, 8.49, 28.51], [-7.44, 7.3, 27.79], [-10.45, 4.16, 37.59], [-0.71, 3.65, 36.74], [-8.81, 4.71, 36.0], [-0.91, 3.66, 34.71], [-9.01, 4.71, 33.91], [-10.81, 4.2, 33.18], [-9.17, 4.72, 31.86], [-10.95, 4.21, 31.08], [-1.24, 3.71, 30.42], [-10.92, 4.1, 28.94], [-10.76, 5.98, 28.13], [-9.28, 4.87, 27.3], [-7.31, 3.38, 37.59], [-9.09, 2.87, 36.74], [-5.67, 3.93, 36.0], [-9.29, 2.88, 34.71], [-5.86, 3.93, 33.91], [-7.67, 3.41, 33.18], [-6.01, 3.93, 31.85], [-7.85, 3.43, 31.12], [-9.62, 2.92, 30.44], [-8.08, 3.45, 28.98], [-7.63, 5.31, 28.28], [-6.39, 3.82, 27.48]], "largest_force_eV_per_A": 0.061}, "notes_on_the_results": {"warnings": ["The joined cell has rearranged, moving an atom of S in SrS₂ by 1.4 Å, and another search could end elsewhere.", "The crystals have begun to react or mix, and the values include that. These atoms have lost at least half of their shortest bonds to their own crystal, and are bonded to the other: 4 S of SrS₂ (from S to Hf)."]}, "run_times": ["structure search with the learned potential PET-MAD and D3 (216 atoms): 295 s on 16 vCPUs (Intel Xeon).", "r²SCAN+rVV10 potentials and edges of a bulk crystal in our DFT code (6 atoms): 5 s on 16 vCPUs (AMD EPYC).", "HSE06 band edges of a bulk crystal in our DFT code (6 atoms): 10 s on 16 vCPUs (AMD EPYC).", "r²SCAN+rVV10 relaxation of a slab in our DFT code, 3 runs (84 to 216 atoms): 68 to 1,228 s each on 16 vCPUs (AMD EPYC, Intel Xeon).", "r²SCAN+rVV10 single point of a slab in our DFT code (216 atoms): 427 s on 60 vCPUs (Intel Xeon).", "r²SCAN+rVV10 single point of a slab in our DFT code, 2 runs (84 to 132 atoms): 98 to 172 s each on 16 vCPUs (Intel Xeon)."]}